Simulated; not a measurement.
{"film": "amorphous In–Ga–Zn oxide (In:Ga:Zn = 1:4:1)", "defect": "an added O₂ molecule", "series": "O₂ molecules in amorphous In–Ga–Zn oxide (In:Ga:Zn = 1:4:1), from site to site", "method": "Plane-wave PAW DFT in our DFT code, at the one k-point (¼, ¼, ¼) and at the film's own fixed lattice. r²SCAN found the structures, with the middle of a smooth cutoff at 330 eV in the searches and then at 540 eV. HSE06, DD-PBE0 and HISS are single points at those structures, at 510 eV. DD-PBE0 has 1/ε∞ = 0.294 of exact exchange, by the film's calculated ε∞, and HISS is a double range-separated hybrid. An even number of electrons was relaxed without spin, and then tested for a lower magnetic state in r²SCAN, but not in the hybrids. \"HSE06, relaxed\" is no single point, but has each structure converged again in HSE06. At each charge DFT relaxed starting structures about the site. Where a first round of those gave a form of the wanted sort, with an even number of electrons, a learned potential proposed more. The lowest form of that sort was taken, which needn't be the lowest in the cell. Where hops were searched, it then settled, step by step, into any lower minimum that it reaches with its charge kept, either over less than 0.2 eV or, if that minimum is no hop away, by a way no higher than its lowest hop. The film wasn't annealed about it. The two added O stay bonded: as a molecule at 0, a superoxide at −1 and a peroxide at −2. Unlike other even forms, the molecule was relaxed with spin, as a triplet, and has to keep at least 1.4 of its spin of 2 on its own atoms. Two separate added O may lie lower, and so may the charge −4, as two oxide ions. The first starts lay within about 3.5 Å of the chosen O, and were followed wherever they relaxed to. No dispersion correction was added, which would lower a molecule's energy in the film. Its turning and rattling are treated as harmonic vibrations, which is crude in a wide void. A hop moves the defect by over 1.5 Å, or changes which anions are bonded to each other. It keeps its charge all the way, and in r²SCAN has a barrier back of at least 0.15 eV. Ways on which the charge leaves for a band weren't aimed at, and don't count. A hop may only cross the void that it's in, and leaving that can take several times as much, so the lowest doesn't show how mobile it is. It starts beside its cell's widest void, so the barriers to leaving that are probably higher than those between narrower places. Only the triplet's moves to other voids were aimed at, and at most sites only to those in which the molecule has at least 1.6 of its spin. That shuts out narrow voids, and any where it shares its spin with the film's O. A way counts if it keeps 1.4 at every minimum, though it may have less at a saddle. Splitting, or bonding to the film's O as a singlet, may be easier. A hop's barrier is r²SCAN's highest saddle over the start, with no zero-point energy or correction for images. Where it has several, those within 0.1 eV of that one were tested too, and some lower ones, as where its prefactor is large. Its rate adds the waiting time over any of them that lengthens the wait by a quarter or more in some method. An untested one may still be the slowest. A rate is along that one way, and counts no time in any minimum but the start. A hop's end may fall further. A single hop may be undone, so these aren't the activation energies of diffusion. Climbing-image nudged elastic bands (NEBs) ran towards the likeliest neighbouring minima. A saddle was sought at each hump, and any that converged was relaxed down both sides, until saddles, or NEBs with no hump, joined the two ends, or a few rounds had run. The lowest hops found are given, with each sort of end in turn. Rates are from harmonic transition-state theory with quantum modes and no thermal expansion, times Skodje and Truhlar's tunnelling factor for a parabolic barrier. A prefactor is one saddle's rate divided by exp(−barrier/kT), so it includes the zero-point energy, which the barrier leaves out. Every method's rate has r²SCAN's prefactor, in which any other mode within 15 cm⁻¹ of zero counts as 15. The modes are the whole cell's, at the lower cutoff. Structures and charges are r²SCAN's. A way that was still unjoined after a few rounds of NEBs was dropped, unless those put it under every joined hop, in which case more were run. In, Ga and Zn count as bonded to O, F or N within 2.65, 2.35 and 2.5 Å, and to Cl within 0.35 more. Two anions are bonded within 2.1 Å, or 2.3 with Cl. A metal's count of O leaves out an added O₂. Its bond to O is broken or made if it passes that length by 0.15 Å on both sides.", "film's_making": "The film is modelled by 8 cubic, periodic and stoichiometric cells of 174 atoms, with no surface and no hydrogen of their own. A learned potential cooled each from a melt, at 10 K/ps from 1,900 to 700 K, at no pressure. r²SCAN relaxed the cells to zero pressure, though a cube keeps a shear stress of about 1 GPa, and aged them: it put a vacancy (neutral, and +2) or a proton at each O, or a hydride beside each metal atom, relaxed, undid that and relaxed again, and kept any form that was over 0.04 eV lower with no O–O or metal–metal bond. A wider search can still find lower ones. A sputtered or ALD film isn't made so, and its structure may differ.", "known_errors": "At 14 sites of seven such defects in two compositions, r²SCAN's search was repeated with about twice the starts and paths. Two, of F and Cl in an O's place, found lower starts and hadn't ended. Of the others' 14 lowest barriers, eight stayed within 0.05 eV, and six fell, by 3 to 23%, so a lower hop is often missed. Converged again in cells four times as large, in r²SCAN at the lower cutoff, 13 barriers moved by 0.06 eV (root mean square; 4% of their mean), and one of them by about 20%. Another, which moves 26 atoms, didn't converge there. At the same structures, 94 r²SCAN barriers, none of them O₂'s, differed in VASP by 0.05 eV (root mean square; 4% of their mean), and the oxide ion's by 9%. Against the RPA at the same structures, 131 barriers of F, Cl, N₂ and the oxide ion differed by 8% in r²SCAN, 4% in HSE06, 5% in DD-PBE0 and 14% in HISS (root mean squares, over their mean of 1.3 eV). These defects' prefactors weren't tested, and nor was the harmonic approximation.", "lab_check": "We know of no measured barrier or rate that is surely this defect's, so these values are unchecked.", "cell": {"atoms": "In12 Ga48 Zn12 O102", "side_Å": 12.91, "film's_density_g/cm³": 5.53}, "site": "cell 1, site 92, an O that was chosen beside its cell's widest void", "charges": [{"charge": "0", "start": {"it_is": "a triplet O₂ molecule", "bonds": ["O–O at 1.213 Å"], "its_anions": [{"atom": "O", "its_metals_(and_how_many_O_each_has)": "Zn at 2.37 Å (4 O)", "Bader_charge_e": -0.11, "spin": 0.85}, {"atom": "O", "its_metals_(and_how_many_O_each_has)": "Zn at 2.50 Å (4 O)", "Bader_charge_e": -0.03, "spin": 0.94}]}, "other_charges'_lowest_forms,_with_electrons_at_the_conduction_edge": {"−1": {"away_Å": 0.2, "over_this_start,_with_that_move_but_no_barrier_eV": {"r²SCAN": -0.71, "HSE06": -1.0, "DD-PBE0": -1.47, "HISS": -1.42, "HSE06, relaxed": -1.03}}, "−2": {"away_Å": 1.0, "over_this_start,_with_that_move_but_no_barrier_eV": {"r²SCAN": -0.83, "HSE06": -1.29, "DD-PBE0": -2.23, "HISS": -2.09, "HSE06, relaxed": -1.35}}}, "search": "12 relaxations at neighbouring places, 10 NEBs and 8 saddles, some of which may be the same", "hops": [{"hop": "O₂ moves to another place", "its_move_Å": 4.53, "saddles_on_the_way": 1, "film's_change": {"furthest_move": "O by 4.72 Å", "move_over_0.5_Å": "5 O and 1 Zn", "bonds_broken": "1 Ga–O and 4 Zn–O", "bonds_made": "3 Zn–O"}, "saddle": {"its_unstable_mode_moves_most": "O", "bonds": ["O–O at 1.228 Å"], "its_anions": [{"atom": "O", "its_metals_(and_how_many_O_each_has)": "Zn at 2.36 Å (4 O)", "Bader_charge_e": -0.06, "spin": 0.91}, {"atom": "O", "its_metals_(and_how_many_O_each_has)": "Zn at 2.35 Å (4 O)", "Bader_charge_e": -0.1, "spin": 0.87}], "moving_O's_metals": "Zn at 2.35 Å (4 O)", "atoms_within_3.5_Å_of_the_moving_O_xyz": "O 0.00 0.00 0.00; O -1.19 0.32 0.06; Zn -0.11 2.11 -1.02; O -0.96 -0.61 -2.24; Ga 0.00 -1.56 2.00; O -0.57 0.11 2.50; O 0.90 2.34 0.62; O -0.38 -2.53 0.39; Ga -1.37 -2.07 -1.16; Ga 0.25 1.81 2.27; O 1.37 1.41 -2.17; Zn 0.86 -0.45 -2.83; O 1.86 -1.51 1.83", "imaginary_wavenumber_cm⁻¹": 118}, "end": {"it_is": "a triplet O₂ molecule", "bonds": ["O–O at 1.219 Å"], "its_anions": [{"atom": "O", "its_metals_(and_how_many_O_each_has)": "none", "Bader_charge_e": -0.07, "spin": 0.89}, {"atom": "O", "its_metals_(and_how_many_O_each_has)": "Zn at 2.15 Å (4 O)", "Bader_charge_e": -0.14, "spin": 0.8}]}, "end_over_the_start_eV": {"r²SCAN": 1.73, "HSE06": 1.8, "DD-PBE0": 1.8, "HISS": 1.78, "HSE06, relaxed": 1.79}, "barrier_eV": {"r²SCAN": 2.2, "HSE06": 2.24, "DD-PBE0": 2.23, "HISS": 2.23, "HSE06, relaxed": 2.25}, "barrier's_range_across_methods": {"eV": 0.05, "percent_of_their_mean": 2}, "zero-point_change_eV": 0.02, "rates": {"100 °C": {"prefactor_THz": 0.71, "log10_of_the_rate_per_second": {"r²SCAN": -17.8, "HSE06": -18.4, "DD-PBE0": -18.3, "HISS": -18.3, "HSE06, relaxed": -18.5}, "range_in_decades": 0.7}, "250 °C": {"prefactor_THz": 0.77, "log10_of_the_rate_per_second": {"r²SCAN": -9.3, "HSE06": -9.7, "DD-PBE0": -9.6, "HISS": -9.6, "HSE06, relaxed": -9.8}, "range_in_decades": 0.5}, "400 °C": {"prefactor_THz": 0.8, "log10_of_the_rate_per_second": {"r²SCAN": -4.5, "HSE06": -4.9, "DD-PBE0": -4.8, "HISS": -4.8, "HSE06, relaxed": -4.9}, "range_in_decades": 0.4}}}], "barriers_of_the_other_hops_that_were_found,_in_r²SCAN_at_the_lower_cutoff_eV": [2.23], "notes": ["In r²SCAN, HSE06, DD-PBE0, HISS and relaxed HSE06, another charge's lowest form lies under the top of every hop that was found, so it may sooner change its charge in a film that has free electrons. Doing so in place may take more."]}], "note_on_the_runs": "A run of rough relaxations has up to four, with the time of all and the steps of the longest.", "run_times": ["rough r²SCAN relaxations of a search, in our DFT code, 3 runs (176 atoms): 842 to 1,480 s each on 8 vCPUs (AMD EPYC, Intel Xeon).", "rough r²SCAN bands, with their saddles and descents, in our DFT code, 10 runs (176 atoms): 1,369 to 9,766 s each on 8 vCPUs (AMD EPYC, Intel Xeon).", "r²SCAN saddle search and single point, in our DFT code (176 atoms): 2,099 s on 16 vCPUs (Intel Xeon).", "single points in HSE06, DD-PBE0, HISS, with the search for lower states, in our DFT code, 2 runs (176 atoms): 249 to 374 s each on one H100.", "HSE06 saddle search and single point, in our DFT code (176 atoms): 98 s on one H100.", "r²SCAN relaxation and single point, in our DFT code (176 atoms): 1,670 s on 16 vCPUs (Intel Xeon).", "HSE06 relaxation and single point, in our DFT code (176 atoms): 132 s on one H100.", "the whole cell's rough r²SCAN force constants, by finite differences, in our DFT code, 2 runs (176 atoms): 318 to 327 s each on one H100."]}